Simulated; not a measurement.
{"formula": "Pd4PtSn10", "space_group": "R-3m", "property": "orbital make-up of the electronic states", "method": {"name": "r²SCAN, with Löwdin's projections of the states", "program": "our DFT code", "known_error": "In our tests on 61 crystals, our DFT code and VASP agreed within 0.05 eV on a centre and 1 point on a share nine times in ten, but another choice of orbitals often changes a share by 10 to 60% of itself, and typically moves a centre by 0.1 eV, or by 0.3 for an early metal's d and 0.7 for a metal's p."}, "notes": ["Our DFT code projects the states on free atoms' orbitals, made orthogonal by Löwdin's method, and our own script averages over energy, so counts and shares are approximate.", "A shell's centre is the mean energy of the middle 80% of its filled states, over all its element's atoms, and its marks are the means around their 10% and 90% points. Its count includes its share of the bonds, so a formally empty shell has one too.", "Energies are from the Fermi level, and states are counted down to −12 eV, or −17 for Sn 5s and Sn 5p. A shell may have gaps between its marks, so its centre is a mean and needn't be a level. Weight in a distant band can pull a mark far out, and the centre too.", "Densities of states are of both spins, and are converged to about 5%, except beside narrow peaks and in dips. Those at the Fermi level are averaged over about 0.1 eV, so beside a steep edge they take in its tail.", "The rest of the states lies in shells that aren't named, such as most elements' outer s, or in no orbital, as between the atoms. Most metals' empty p shells aren't projected on, so their neighbours' counts and shares take in part of that weight.", "These states are calculated without spin–orbit coupling, which would split Pt 5d and Sn 5p."], "values": {"filled_shells": {"Pd 4d": {"electrons_per_atom": 9.3, "centre_eV": -3.82, "lower_mark_eV": -5.4, "upper_mark_eV": -2.3}, "Pt 5d": {"electrons_per_atom": 9.0, "centre_eV": -4.02, "lower_mark_eV": -5.8, "upper_mark_eV": -2.3}, "Sn 5s": {"electrons_per_atom": 1.5, "centre_eV": -7.43, "lower_mark_eV": -10.2, "upper_mark_eV": -1.7}, "Sn 5p": {"electrons_per_atom": 2.5, "centre_eV": -3.7, "lower_mark_eV": -8.0, "upper_mark_eV": -0.8}}, "states_at_the_fermi_level_per_eV_per_atom": 0.32, "mean_states_per_eV_per_atom_in_ranges_from_the_fermi_level": {"−1.5 to 0 eV": 0.37, "−0.3 to 0 eV": 0.35, "0 to 0.3 eV": 0.34, "0 to 1.5 eV": 0.41}, "shares_at_the_fermi_level_percent": {"Sn 5p": 55, "Sn 5s": 20, "Pd 4d": 16, "Pt 5d": 4, "the rest": 5}, "states_at_the_fermi_level_per_eV_per_atom_of_its_element": {"Pd 4d": 0.19, "Pt 5d": 0.19, "Sn 5s": 0.098, "Sn 5p": 0.26}}, "structure": {"cell": {"a": 4.574, "c": 56.31}, "sites": [["Pd", "6c", 0, 0, 0.1999], ["Pd", "6c", 0, 0, 0.3996], ["Pt", "3a", 0, 0, 0], ["Sn", "6c", 0, 0, 0.0501], ["Sn", "6c", 0, 0, 0.1501], ["Sn", "6c", 0, 0, 0.2498], ["Sn", "6c", 0, 0, 0.3502], ["Sn", "6c", 0, 0, 0.4498]], "relaxed_in": "r²SCAN", "starting_structure": "a guess, made by putting other elements into another crystal's structure, and relaxing or resizing it with learned potentials"}, "ground_state": {"method": "r²SCAN", "program": "our DFT code", "energy_above_hull_meV_per_atom": 0, "magnetic_order": "none"}, "notes_on_the_results": {"notes": ["Within 1.5 eV of the Fermi level the density of states, per eV and atom and averaged over about 0.1 eV, is highest (0.52) at +0.95 eV. Within 1.5 eV of the Fermi level it is lowest (0.24) at the upper end of that range."]}, "run_times": {"this_property": ["Our DFT code, r²SCAN single point with density of states (15 atoms, 9×9×9 k-mesh, 17×17×17 k-mesh for the density of states): 2.0 min on 16 vCPUs (AMD EPYC)."]}}